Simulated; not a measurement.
{"property": "local vibrational modes of a defect", "host": "α-Al₂O₃", "formula": "Al2O3", "defect": "C on a site of O paired with N on a site of O", "symbol": "C_O–N_O", "charge": "+2", "space_group_of_the_host": "R-3c", "series": ["Local modes of C on a site of O paired with another defect, in α-Al₂O₃", "Local modes of C_O–N_O in α-Al₂O₃, by charge", "Local modes of C_O–N_O(+2) across hosts"], "method": "Every value is calculated by DFT, and not measured, in the plane-wave PAW program VASP 6.6.1, and is in the meta-GGA r²SCAN unless it's under another method's name. The cell has 80 sites, on the lattice of r²SCAN in our DFT code, with one mean-value k-point, a cutoff of 500 eV and the PAW files Al, C_GW_new, N_GW_new and O_GW_new. Its charge has a uniform background, and its forces no correction for that. Each run began with a rough one in PBEsol, from neutral atoms, whose mismatch in charge can set off a BRMIX warning there. The form and spin that it starts from were the lowest at this charge in HSE06, in a search of many sites, shapes and spins in our DFT code, on an earlier build, in which this charge is stable for some Fermi levels. That leaves out states whose carrier spreads into the host's bands. Such a search misses a lower form in about 4% of cases. r²SCAN relaxed that start, and moved each light atom (N#2 and C#1) by ±0.02 Å along three axes. The other force constants began as the perfect supercell's in r²SCAN, with guessed springs for new bonds. Those that a local mode needs were then calculated, by further moves along it, until at least 95% of it lay along calculated moves. That analysis is by our own code. To compare methods, the screened hybrid HSE06 and the GGAs PBEsol and RPBE were each set to relax the defect in that cell, and to move it there along the highest of those modes, up to three (only the highest of a degenerate set), allowing for a small change in their shape. All keep that one lattice. Each method's own would change its values. There is no dispersion term, spin–orbit coupling, temperature or zero-point expansion of the lattice.", "lab_check": "For modes of heavier atoms, r²SCAN passed a check against 45 measured lines in semiconductors, with none in an oxide. It found no mode for one. Its harmonic values of the rest were 2.0% off on average and 9% at worst, and its changes between defects in one host were 8% off, with the right sign in 269 of the 270 that were over 3%. HSE06 was about 2% off, and PBEsol and RPBE 3 to 4% too low. Over both H and heavier atoms, 45 isotope shifts were 4.6% off. Most of the measured lines were read in abstracts, reviews and tables, and no mode in a gap of the host's bands was among them.", "known_error": "In 95 defects in oxides, nitrides and other crystals with wide gaps, a cell of about twice this size changed local modes by 0.5% on average and 2.6% at most, but for one that relaxed otherwise. A 2×2×2 k-mesh changed those of about 120 defects by 0.2% on average and 3% at most. Harder PAW files at 950 eV changed 115 defects' modes by 0.5% on average and 7% at most. Moving every atom changed three defects' by at most 0.2%. A mode near a band's edge can count as local in one cell and not in another, and one can be missed if it's weakly localised, above all in a gap, or if it lies mostly on a displaced neighbour. Under 1,000 cm⁻¹ HSE06's values, which come from its forces, are now and then rough. ", "definitions": "A local mode here lies outside the perfect crystal's phonon bands (over 1% above their top, or in a gap and 2.5% clear of them), and has at least 30% of its kinetic energy on the light atoms and their neighbours. The defect's other atoms may have modes of their own, which are given apart, and only where they were calculated and lie over 2% above the bands. The point group is that of the atoms within about 3 Å of the defect, to 0.05 Å. Modes that it makes degenerate are given as one, at their mean, since the cell's shape and its k-points can split them, and can lower the point group too. Wavenumbers are harmonic unless they're called anharmonic, and are for each element's commonest isotope. Whether a mode shows in infrared absorption or Raman scattering isn't calculated. A light atom's force constants and own wavenumbers are with every other atom held, along its three principal axes, and aren't lines of a spectrum. Its quartiles are those of the wavenumbers among which its kinetic energy along that axis is shared once all atoms move. Inside the host's bands these are rough, since they rest mostly on the perfect crystal's force constants, and are no sharp lines. A small v is a vacancy.", "structure_in_r²SCAN": {"shape": "One C lies between the sites, with 1 N at 1.41 Å, 1 O at 1.53 Å and 3 Al at 2.13 to 2.25 Å. One N lies 0.31 Å from a 4-fold site of O, with 1 C at 1.41 Å, 4 Al at 1.92 to 2.23 Å and 1 O at 2.33 Å. A 4-fold site of O is empty, 1.24 Å from the C and 2.44 Å from the N. Those two atoms are 1.41 Å apart. Of the host's other atoms, these have drawn apart: O–Al from 1.97 to 2.57 Å.", "point_group": "C1", "atoms_Å": {"C#1": "0.000 0.000 0.000", "N#2": "-0.960 -0.467 0.924", "O#3": "1.021 0.763 0.846", "Al#4": "-0.450 0.943 2.117", "Al#5": "-2.792 -0.462 0.259", "Al#6": "-0.474 -2.074 -0.109", "Al#7": "-0.480 0.978 -1.846", "Al#8": "-0.312 -1.886 2.522", "Al#9": "2.122 -0.657 0.352"}, "largest_force_left_eV/Å": 0.005}, "electrons_in_r²SCAN": {"net_spin_μB": 1, "moments_in_the_atoms'_spheres_μB": {"C#1": 0.37, "N#2": 0.1}, "least_gap_within_one_spin_at_the_k_point_eV": 3.63, "energies_of_other_net_spins_above_it_unrelaxed_eV": {"3 μB": 6.08}}, "top_of_the_host's_phonon_bands_in_r²SCAN": "877 cm⁻¹, from the force constants of a perfect cell of 190 sites. Those lack the long-range field of the longest longitudinal optical waves, which may lie higher, or in a gap. Without that field a gap among the optical bands can also close, and a mode in it then isn't listed.", "local_modes": [{"r²SCAN_wavenumber_cm⁻¹": 1120, "degeneracy": 1, "lies": "28% above the host's phonon bands", "motion": "It's shared by C#1 and N#2.", "shares_of_its_kinetic_energy": {"C#1": 0.55, "N#2": 0.41}, "moves_for_a_longest_of_1": {"C#1": "0.53 0.21 -0.82", "N#2": "-0.56 -0.19 0.54", "O#3": "0.05 0.06 0.13", "Al#6": "0.03 -0.02 -0.05", "Al#7": "0.01 -0.02 0.05"}, "changes_of_bonds_with_those_moves": {"C#1–N#2": 1.76, "N#2–Al#5": -0.33, "N#2–Al#6": 0.31, "N#2–Al#8": -0.31, "N#2–O#3": 0.66, "C#1–O#3": 0.13, "C#1–Al#6": 0.29, "C#1–Al#7": -0.74, "C#1–Al#9": -0.34}, "direction_of_C#1's_move": "35° from the c axis", "isotopes_in_r²SCAN": [{"change": "¹⁵N in place of ¹⁴N at N#2", "wavenumber_cm⁻¹": 1105, "shift_cm⁻¹": -15.0}, {"change": "¹³C in place of ¹²C at C#1", "wavenumber_cm⁻¹": 1097, "shift_cm⁻¹": -23.7}], "by_method_cm⁻¹": {"r²SCAN": 1120, "HSE06": 1150, "PBEsol": 1127, "RPBE": 1114}, "methods'_range_as_%_of_their_mean": 3.2}, {"r²SCAN_wavenumber_cm⁻¹": 899, "degeneracy": 1, "lies": "2% above the host's phonon bands, but so near them that the longest longitudinal optical waves, which the cell lacks, may reach it", "shares_of_its_kinetic_energy": {"N#2": 0.46, "C#1": 0.18, "O#3": 0.09, "Al#4": 0.02}, "moves_for_a_longest_of_1": {"C#1": "0.35 0.25 0.53", "N#2": "-0.70 -0.49 -0.53", "O#3": "0.20 -0.08 -0.35", "Al#4": "0.11 0.09 0.08", "Al#5": "0.05 0.02 0.07", "Al#7": "0.02 0.04 -0.04", "Al#8": "0.05 0.03 0.04", "Al#9": "-0.08 0.09 0.08"}, "changes_of_bonds_with_those_moves": {"C#1–N#2": 0.26, "N#2–Al#4": 1.02, "N#2–Al#5": -0.9, "N#2–Al#6": -0.51, "N#2–Al#8": 0.29, "N#2–O#3": 0.97, "C#1–O#3": -0.75, "C#1–Al#6": 0.36, "C#1–Al#7": 0.47, "C#1–Al#9": -0.43}, "direction_of_N#2's_move": "58° from the c axis", "isotopes_in_r²SCAN": [{"change": "¹⁵N in place of ¹⁴N at N#2", "wavenumber_cm⁻¹": 886, "shift_cm⁻¹": -12.8}, {"change": "¹³C in place of ¹²C at C#1", "wavenumber_cm⁻¹": 893, "shift_cm⁻¹": -5.9}, {"change": "¹⁸O in place of ¹⁶O at O#3", "wavenumber_cm⁻¹": 895, "shift_cm⁻¹": -4.1}], "by_method_cm⁻¹": {"r²SCAN": 899, "HSE06": 925, "PBEsol": 885, "RPBE": 886}, "methods'_range_as_%_of_their_mean": 4.4}], "light_atoms_in_r²SCAN": [{"atom": "N#2", "neighbours_Å": {"C#1": 1.412, "Al#4": 1.916, "Al#5": 1.949, "Al#6": 1.97, "Al#8": 2.234, "O#3": 2.333}, "principal_axes": [{"axis": "-0.90 -0.39 0.18", "force_constant_eV/Å²": 35.8, "own_wavenumber_cm⁻¹": 834, "quartiles_cm⁻¹": [460, 900, 1120]}, {"axis": "0.01 0.40 0.92", "force_constant_eV/Å²": 27.9, "own_wavenumber_cm⁻¹": 736, "quartiles_cm⁻¹": [500, 680, 900]}, {"axis": "-0.43 0.83 -0.36", "force_constant_eV/Å²": 17.3, "own_wavenumber_cm⁻¹": 579, "quartiles_cm⁻¹": [440, 590, 670]}]}, {"atom": "C#1", "neighbours_Å": {"N#2": 1.412, "O#3": 1.53, "Al#6": 2.13, "Al#7": 2.143, "Al#9": 2.249}, "principal_axes": [{"axis": "-0.44 -0.17 0.88", "force_constant_eV/Å²": 35.6, "own_wavenumber_cm⁻¹": 898, "quartiles_cm⁻¹": [470, 1120, 1120]}, {"axis": "0.67 0.60 0.44", "force_constant_eV/Å²": 19.6, "own_wavenumber_cm⁻¹": 666, "quartiles_cm⁻¹": [470, 680, 780]}, {"axis": "0.61 -0.78 0.15", "force_constant_eV/Å²": 14.5, "own_wavenumber_cm⁻¹": 574, "quartiles_cm⁻¹": [500, 590, 650]}]}], "bonds_by_method_Å": {"C#1–N#2": {"r²SCAN": 1.412, "HSE06": 1.41, "PBEsol": 1.409, "RPBE": 1.415}}, "host_crystal": {"primitive_cell_Å": ["-4.7596 0.0000 0.0000", "2.3798 -4.1219 0.0000", "-2.3798 1.3740 4.3321"], "supercell_matrices": {"80 sites": [[-2, -2, 0], [-2, 0, 0], [0, 0, -2]]}}, "run_times": ["r²SCAN relaxation, force constants and local modes, in VASP, in the small cell (80 atoms): 2,410 s on 16 vCPUs (AMD EPYC).", "HSE06 relaxation and displacements, in VASP, in the small cell (80 atoms): 2,073 s on 32 vCPUs (AMD EPYC).", "PBEsol relaxation and displacements, in VASP, in the small cell (80 atoms): 479 s on 16 vCPUs (AMD EPYC).", "RPBE relaxation and displacements, in VASP, in the small cell (80 atoms): 524 s on 16 vCPUs (AMD EPYC).", "r²SCAN single point at another spin, in VASP, in the small cell (80 atoms): 114 s on 16 vCPUs (AMD EPYC)."]}